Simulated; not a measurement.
{"property": "how strain changes a point defect's energies", "host": "α-quartz", "formula": "SiO2", "defect": "P on a site of Si paired with a vacancy of O", "symbol": "P_Si–v_O", "method": "Plane-wave PAW DFT, in a supercell of 144 sites with one k-point away from Γ, Gaussian smearing of 0.01 eV and no symmetry, at 0 K and without vibrations, dispersion or spin–orbit coupling. Each charge starts from its own lowest site, structure and spin, which a search of many sites, rebonded shapes and random moves had found in r²SCAN and HSE06, without strain and with an older build. HSE06 relaxed the atoms to 0.005 eV/Å without strain, and to 0.01 at each strain of the series. DD-r²SCAN and r²SCAN each moved the atoms again, without strain. Each method has its own lattice and elastic constants, and its cutoff's middle is 510 eV in HSE06, 570 eV in DD-r²SCAN and 570 eV in r²SCAN. DD-r²SCAN is a dielectric-dependent global hybrid on r²SCAN, whose 41.7% of exact exchange is the inverse of r²SCAN's optical permittivity. G₀W₀ gives only the slope of the host's gap, on r²SCAN's orbitals and lattice and among 4×4×2 k-points, and warned that its gap or screening isn't converged. Each relaxed cell was searched for lower electronic states, with an open shell's net spin held. A strained one starts from the unstrained structure and magnetic order, so another form may come lower under strain. Dipoles come from the stress less the perfect supercell's, averaged over the defect's own symmetry. Charged formation energies have Kumagai and Oba's correction, with r²SCAN's static permittivity and its slope in the strain. Their dipoles take the band edge's own slope, in place of the program's estimated offset.", "known_error": "Against measurements, and as a share of their mean size, HSE06 missed the volumes of 12 dopants in Si, Ge, GaAs and diamond by 20% on average, the pressure shifts of 16 levels in Si, Ge, GaAs and InP by 19%, and the traceless dipoles of 6 defects in Si and diamond by 26%, with every clear sign right. Most of those levels' shifts are largely the band's own. No other host was checked, and so no oxide or nitride.", "definitions": "Strain and stress are positive in tension. The conventional cell's a lies along x and its b in the plane of x and y, and tensors are listed as xx, yy, zz, yz, xz and xy. The elastic dipole is minus the formation energy's slope in the strain, with the atoms' chemical potentials fixed. The relaxation volume is that energy's slope in the pressure, where 1 Å³ is 6.24 meV/GPa. It's the crystal's change of volume at a fixed number of sites. An atom's listed neighbours are only its nearest, and may leave out bonds that are over about a tenth longer. So these volumes and the series leave out the new site that a vacancy's atom may take elsewhere, which its formation volume and enthalpy would include. A charged defect's values depend on where its electrons go, and have the Fermi level tied to the valence band's top unless they name the conduction band. Where a strain splits either edge, dipoles and slopes take its mean, while the series takes the highest valence state and the lowest conduction one. Under biaxial strain the crystal is a film on the named plane with a free face, and under uniaxial stress a bar along the named direction with free sides, both by linear elasticity. Slopes are for the printed orientation under each equivalent plane or direction. The series takes at each sign the one that lowers the energy most, as if the defect could turn. Each charge is oriented and turned by itself, so the difference of two charges' printed slopes needn't be a level's. The values hold only for the printed form and its copies under the host's symmetry. Any form on an unlike site or along an unlike bond wasn't strained, though it can lie close in energy and have slopes of the other sign.", "notes": ["In this host relaxation volumes, and the slopes that follow from them, can depend on the supercell's size. In r²SCAN a larger supercell changed 5 of 14 tested states' relaxation volumes in this host by 12 to 26%.", "A charged state's volume from the pressure series' energies is rough in this host. A level that involves a strongly relaxed state can depend on the cell. ", "By the search it can also take the charge +2 and +3, at which it wasn't strained.", "All the methods share a supercell and k-point that needn't have the host's symmetry. Where an unpaired electron has nearly equal orbitals to choose from, that can pick one or turn the dipole.", "At a biaxial strain of +1% in HSE06, the charge 0 may have changed its form, as an atom moved 0.76 Å.", "At a biaxial strain of +2% in HSE06, the charge 0 may have changed its form, as an atom moved 0.79 Å.", "In HSE06 even the far atoms around the charge -1 moved by a mean 0.11 Å, so its dipole probably depends on the supercell.", "The series has no value for the charge -1 at a biaxial strain of +2%, since the whole supercell distorted, so the strained host may not be stable around it."], "host_crystal": {"space_group": "P3_221", "a_b_c_Å": {"HSE06": [4.982, 4.982, 5.467], "DD-r²SCAN": [4.904, 4.904, 5.392], "r²SCAN": [4.919, 4.919, 5.416]}, "volume_per_atom_Å3": {"HSE06": 13.06, "DD-r²SCAN": 12.48, "r²SCAN": 12.61}, "bulk_modulus_GPa": {"HSE06": 32, "DD-r²SCAN": 36, "r²SCAN": 38}, "elastic_constants_in_HSE06_GPa": {"C11": 87, "C12": -3, "C13": 7, "C14": 20, "C24": -20, "C33": 94, "C44": 55, "C56": 20, "C66": 45}, "band_gap_eV": {"HSE06": 7.7, "DD-r²SCAN": 10.63, "r²SCAN": 6.61}, "gap_under_pressure_meV_per_GPa": {"HSE06": 105.0, "DD-r²SCAN": 129.0, "r²SCAN": 93.1, "G₀W₀": 77.2}, "dipole_to_add_per_unit_charge_for_the_conduction_band_in_HSE06_eV": [3.5, 3.5, 3.0, 0.0, 0.0, 0.0]}, "states": [{"charge": 1, "net_spin_μB": 0, "structure_in_HSE06": {"point_group_within_0.1_Å": "1", "in_words": "One P has 3 O at 1.55 Å, and lies 0.25 Å from a site of Si, which in the perfect crystal has 4 neighbours at a mean 1.61 Å. A site of O, which in the perfect crystal has 2 neighbours at a mean 1.61 Å, is empty, with 1 Si at 1.24 Å and 1 P at 1.39 Å from its middle. The host's other largest moves are O by 0.71 Å, O by 0.45 Å, Si by 0.39 Å and O by 0.35 Å.", "nearest_atoms_Å": ["P 0.21 -0.63 0.23", "Si -0.85 1.05 -1.21", "O 0.49 -1.84 -0.71", "O -0.84 -1.12 1.25", "O 1.50 -0.35 1.06", "O -1.65 2.02 -0.22", "O 0.05 1.87 -2.26", "O -2.51 4.55 -0.52"]}, "Bader_charges_and_volumes_in_HSE06": "P +2.51 e and 10.5 Å³; the perfect host's O -1.68 e and 18.2 Å³; the perfect host's Si +3.35 e and 2.7 Å³", "elastic_dipole_eV": {"HSE06": [-2.7, -8.7, -5.9, 4.2, 0.1, 4.2], "DD-r²SCAN": [-2.1, -8.2, -5.5, 4.9, 0.3, 3.4], "r²SCAN": [-2.0, -7.4, -4.9, 4.8, 0.1, 2.7]}, "relaxation_volume_Å3": {"HSE06": -28.9, "DD-r²SCAN": -23.5, "r²SCAN": -19.9}, "relaxation_volume_with_the_Fermi_level_at_the_conduction_band_Å3": {"HSE06": -12.1, "DD-r²SCAN": -2.8, "r²SCAN": -5.0}, "slopes_of_the_formation_energy": {"meV_per_%_of_biaxial_strain": {"(0 0 1)": {"HSE06": 106, "DD-r²SCAN": 95, "r²SCAN": 82}}, "meV_per_%_of_strain_under_uniaxial_stress": {"[1 0 0]": {"HSE06": 35, "DD-r²SCAN": 26, "r²SCAN": 20}, "[1 1 0]": {"HSE06": 20, "DD-r²SCAN": 16, "r²SCAN": 14}, "[0 1 0]": {"HSE06": 96, "DD-r²SCAN": 80, "r²SCAN": 69}}}}, {"charge": 0, "net_spin_μB": 1, "structure_in_HSE06": {"point_group_within_0.04_Å": "1", "in_words": "One P has 3 O at 1.60 to 1.62 Å, and lies 0.36 Å from a site of Si, which in the perfect crystal has 4 neighbours at a mean 1.61 Å. A site of O, which in the perfect crystal has 2 neighbours at a mean 1.61 Å, is empty, with 1 P at 1.38 Å and 1 Si at 1.55 Å from its middle. The host's other largest moves are O by 0.42 Å, O by 0.38 Å and O by 0.31 Å. The largest moments, in μB, are 0.43 on Si and 0.25 on P.", "nearest_atoms_Å": ["P 0.38 0.13 -0.58", "Si -1.76 0.29 1.22", "O 1.68 0.52 0.26", "O 0.06 1.57 -1.21", "O 1.02 -0.56 -1.90", "O 4.28 -0.06 0.34"]}, "Bader_charges_and_volumes_in_HSE06": "P +2.42 e and 13.4 Å³", "elastic_dipole_eV": {"HSE06": [-3.7, -1.7, 1.2, 0.8, -2.4, -1.5], "DD-r²SCAN": [-4.6, -1.5, 1.2, 0.7, -2.0, -1.3], "r²SCAN": [-3.7, -1.7, 1.4, 1.1, -2.0, -0.8]}, "relaxation_volume_Å3": {"HSE06": -7.9, "DD-r²SCAN": -8.1, "r²SCAN": -6.7}, "slopes_of_the_formation_energy": {"meV_per_%_of_biaxial_strain": {"(0 0 1)": {"HSE06": 56, "DD-r²SCAN": 63, "r²SCAN": 57}}, "meV_per_%_of_strain_under_uniaxial_stress": {"[1 0 0]": {"HSE06": 40, "DD-r²SCAN": 47, "r²SCAN": 39}, "[1 1 0]": {"HSE06": 26, "DD-r²SCAN": 22, "r²SCAN": 19}, "[0 1 0]": {"HSE06": 14, "DD-r²SCAN": 11, "r²SCAN": 14}}}}, {"charge": -1, "net_spin_μB": 0, "structure_in_HSE06": {"point_group_within_0.1_Å": "1", "in_words": "One P lies between the sites, with 2 O at 1.67 Å and 1 Si at 2.37 Å. One O lies between the sites, with 1 Si at 1.59 Å and 1 Si at 1.86 Å. One Si lies between the sites, with 2 O at 1.64 Å and 2 O at 1.86 to 1.93 Å. A site of O, which in the perfect crystal has 2 neighbours at a mean 1.61 Å, is empty, with 1 Si at 1.52 Å from its middle. A site of Si, which in the perfect crystal has 4 neighbours at a mean 1.61 Å, is empty, with 1 O at 1.20 Å and 2 O at 1.60 to 1.72 Å from its middle. In all, the count of empty sites is 4, and that of guests and atoms off their own sites 3. The host's other largest moves are O by 0.70 Å, O by 0.61 Å, Si by 0.53 Å and O by 0.52 Å.", "nearest_atoms_Å": ["O -0.89 -0.85 -0.67", "P 0.60 1.45 0.22", "Si 0.45 -0.88 0.61", "O 1.93 -0.70 1.84", "O 0.56 1.60 -1.44", "Si -1.34 -1.50 -2.05", "O -0.97 1.86 0.59", "O -0.49 -1.43 1.84", "O 1.19 -2.14 -0.12", "Si 3.05 -1.09 2.90"]}, "Bader_charges_and_volumes_in_HSE06": "P +1.08 e and 17.4 Å³; O -1.65 e and 17.4 Å³; Si +3.03 e and 4.4 Å³", "elastic_dipole_eV": {"HSE06": [0.4, 0.9, -10.6, 2.0, -5.9, 2.7], "DD-r²SCAN": [3.4, 1.8, -9.8, 2.0, -6.6, 1.6], "r²SCAN": [4.3, 2.2, -8.9, 2.2, -6.5, 1.0]}, "relaxation_volume_Å3": {"HSE06": -12.8, "DD-r²SCAN": -3.9, "r²SCAN": -0.3}, "relaxation_volume_with_the_Fermi_level_at_the_conduction_band_Å3": {"HSE06": -29.6, "DD-r²SCAN": -24.6, "r²SCAN": -15.2}, "slopes_of_the_formation_energy": {"meV_per_%_of_biaxial_strain": {"(0 0 1)": {"HSE06": -29, "DD-r²SCAN": -68, "r²SCAN": -86}}, "meV_per_%_of_strain_under_uniaxial_stress": {"[1 0 0]": {"HSE06": -4, "DD-r²SCAN": -30, "r²SCAN": -41}, "[1 1 0]": {"HSE06": -62, "DD-r²SCAN": -68, "r²SCAN": -64}, "[0 1 0]": {"HSE06": 25, "DD-r²SCAN": 10, "r²SCAN": -3}}}}], "levels": [{"transition": "(+1/0)", "notes": ["These charges' lowest forms are different centres, on unlike sites, along unlike axes or with their parts exchanged. So this level and its shifts hold only if the defect can move from one to the other."], "above_the_valence_band_eV": {"HSE06": 5.42, "DD-r²SCAN": 7.34, "r²SCAN": 4.57}, "growth_of_its_distance_from_the_valence_band_meV_per_GPa": {"HSE06": 131, "DD-r²SCAN": 96, "r²SCAN": 83}, "growth_of_its_distance_from_the_conduction_band_meV_per_GPa": {"HSE06": -26, "DD-r²SCAN": 33, "r²SCAN": 11}}, {"transition": "(0/-1)", "above_the_valence_band_eV": {"HSE06": 6.07, "DD-r²SCAN": 8.02, "r²SCAN": 5.24}, "growth_of_its_distance_from_the_valence_band_meV_per_GPa": {"HSE06": -31, "DD-r²SCAN": 26, "r²SCAN": 40}, "growth_of_its_distance_from_the_conduction_band_meV_per_GPa": {"HSE06": 136, "DD-r²SCAN": 103, "r²SCAN": 53}}], "agreement_of_the_methods": "Each of the defect's volumes and slopes has 3 methods. Of the 21 that aren't close to zero, they differ on the sign of 3 (the uniaxial slope for the charge -1 on [0 1 0], the shift of (+1/0) from the conduction band and the shift of (0/-1) from the valence band), and their range is a median 37% of the largest size. They differ on the order of the charges' volumes.", "series_in_HSE06": {"hydrostatic_pressure": {"volume_change_%": [-1.5, 0.0, 1.5], "pressure_GPa": [0.52, 0.0, -0.45], "band_gap_eV": [7.754, 7.702, 7.649], "charge_+1": {"change_in_formation_energy_meV": [-85, 0, 96], "the_same_at_the_conduction_band_meV": [-33, 0, 43], "mean_distance_from_P_to_its_3_nearest_O_Å": [1.55, 1.551, 1.553], "mean_distance_from_an_empty_site_of_O_to_its_neighbours_Å": [1.316, 1.313, 1.31]}, "charge_0": {"change_in_formation_energy_meV": [-26, 0, 22], "mean_distance_from_P_to_its_3_nearest_O_Å": [1.611, 1.611, 1.611], "mean_distance_from_an_empty_site_of_O_to_its_neighbours_Å": [1.425, 1.461, 1.516]}, "charge_-1": {"change_in_formation_energy_meV": [-30, 0, 40], "mean_distance_from_P_to_its_2_nearest_O_Å": [1.665, 1.666, 1.667], "mean_distance_from_an_empty_site_of_O_to_its_neighbours_less_any_that_has_left_its_site_Å": [1.503, 1.524, 1.55]}, "(+1/0)_between_different_centres_above_the_valence_band_eV": [5.477, 5.418, 5.343], "(0/-1)_above_the_valence_band_eV": [6.063, 6.066, 6.085]}, "biaxial_strain_on_(0 0 1)": {"strain_%": [-2.0, -1.0, 0.0, 1.0, 2.0], "stress_GPa": [-1.82, -0.88, 0.0, 0.78, 1.53], "volume_change_per_unit_strain": 1.85, "band_gap_eV": [7.834, 7.768, 7.702, 7.633, 7.55], "rise_of_the_valence_top_beyond_its_mean_slope_meV": [-1, -1, 0, 4, 21], "charge_+1": {"change_in_formation_energy_meV": [-198, -103, 0, 119, 273], "the_same_at_the_conduction_band_meV": [-66, -37, 0, 49, 120], "mean_distance_from_P_to_its_3_nearest_O_Å": [1.55, 1.551, 1.551, 1.553, 1.555], "mean_distance_from_an_empty_site_of_O_to_its_neighbours_Å": [1.325, 1.318, 1.313, 1.31, 1.311]}, "charge_0": {"change_in_formation_energy_meV": [-126, -61, 0, -3, -62], "mean_distance_from_P_to_its_3_nearest_O_Å": [1.61, 1.611, 1.611, 1.615, 1.616], "mean_distance_from_an_empty_site_of_O_to_its_neighbours_Å": [1.41, 1.426, 1.461, 1.617, 1.639]}, "charge_-1": {"change_in_formation_energy_meV": [104, 43, 0, -20, null], "mean_distance_from_P_to_its_2_nearest_O_Å": [1.664, 1.665, 1.666, 1.666, null], "mean_distance_from_an_empty_site_of_O_to_its_neighbours_less_any_that_has_left_its_site_Å": [1.461, 1.491, 1.524, 1.563, null]}, "(+1/0)_between_different_centres_above_the_valence_band_eV": [5.49, 5.46, 5.418, 5.296, 5.082], "(0/-1)_above_the_valence_band_eV": [6.296, 6.169, 6.066, 6.049, null]}, "uniaxial_stress_along_[1 0 0]_unless_another_is_named": {"strain_%": [-1.0, 0.0, 1.0], "stress_GPa": [-0.8, 0.0, 0.8], "volume_change_per_unit_strain": 0.89, "band_gap_eV": [7.733, 7.702, 7.657], "rise_of_the_valence_top_beyond_its_mean_slope_meV": [0, 0, 13], "charge_+1": {"direction": ["[0 1 0]", null, "[1 1 0]"], "change_in_formation_energy_meV": [-90, 0, 35], "the_same_at_the_conduction_band_meV": [-59, 0, -11], "mean_distance_from_P_to_its_3_nearest_O_Å": [1.551, 1.551, 1.552], "mean_distance_from_an_empty_site_of_O_to_its_neighbours_Å": [1.318, 1.313, 1.309]}, "charge_0": {"direction": ["[1 0 0]", null, "[0 1 0]"], "change_in_formation_energy_meV": [-46, 0, 11], "mean_distance_from_P_to_its_3_nearest_O_Å": [1.61, 1.611, 1.612], "mean_distance_from_an_empty_site_of_O_to_its_neighbours_Å": [1.419, 1.461, 1.436]}, "charge_-1": {"direction": ["[0 1 0]", null, "[1 1 0]"], "change_in_formation_energy_meV": [-17, 0, -75], "mean_distance_from_P_to_its_2_nearest_O_Å": [1.665, 1.666, 1.666], "mean_distance_from_an_empty_site_of_O_to_its_neighbours_less_any_that_has_left_its_site_Å": [1.507, 1.524, 1.552]}, "(+1/0)_between_different_centres_above_the_valence_band_eV": [5.461, 5.418, 5.394], "(0/-1)_above_the_valence_band_eV": [6.095, 6.066, 5.981]}}, "run_times": ["HSE06 relaxation and search for lower states of the perfect supercell, in the DFT code (144 atoms): 24 s on one H200.", "HSE06 relaxation and search for lower states, in the DFT code, 4 runs (143 atoms): 22 to 34 s each on one H200.", "HSE06 relaxations and searches for lower states under strain of the perfect supercell, in the DFT code, 2 runs (144 atoms): 36 to 37 s each on one H100.", "HSE06 relaxations and searches for lower states under strain of the perfect supercell, in the DFT code, 3 runs (144 atoms): 38 to 68 s each on one H200.", "HSE06 relaxations and searches for lower states under strain, in the DFT code, 3 runs (143 atoms): 133 to 145 s each on one H200.", "DD-r²SCAN relaxation and search for lower states of the perfect supercell, in the DFT code (144 atoms): 47 s on one H200.", "DD-r²SCAN relaxation and search for lower states, in the DFT code, 3 runs (143 atoms): 39 to 53 s each on one H200.", "r²SCAN relaxation and search for lower states of the perfect supercell, in the DFT code (144 atoms): 97 s on 8 vCPUs (AMD EPYC).", "r²SCAN relaxation and search for lower states, in the DFT code, 3 runs (143 atoms): 121 to 405 s each on 8 vCPUs (AMD EPYC)."]}